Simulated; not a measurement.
{"series": "The size of an interstitial Fe in crystals with a gap, at the charge 0", "what_changes": "the host", "about": "These values are gathered from the members' own records, and the series may have further members that aren't given here. A pair of members is compared in the methods that have both. The methods disagree on it if two put it in opposite orders, each by more than any stated margin, and it's otherwise too close to tell if one is within that margin. Signs are counted likewise. A percentage is null where the mean size is within the margin. Agreement between methods doesn't show that they're right.", "quantities": [{"quantity": "the relaxation volume, in Å³", "methods_and_checks": ["Plane-wave PAW DFT, from supercells' stresses, with each method on its own lattice. Against measurements, and as a share of their mean size, HSE06 missed the volumes of 12 dopants in Si, Ge, GaAs and diamond by 20% on average, the pressure shifts of 16 levels in Si, Ge, GaAs and InP by 19%, and the traceless dipoles of 6 defects in Si and diamond by 26%, with every clear sign right. Most of those levels' shifts are largely the band's own. No other host was checked, and so no oxide or nitride."], "members": [{"member": "4H-SiC", "HSE06": 9.6, "DD-r²SCAN": 9.7, "r²SCAN": 9.7}, {"member": "SiGe ordered as zinc blende", "HSE06": 2.4, "DD-r²SCAN": 2.4, "r²SCAN": 2.3}, {"member": "silicon", "HSE06": 1.1, "DD-r²SCAN": 0.7, "r²SCAN": 0.2}, {"member": "β-Si3N4", "HSE06": 1.3, "DD-r²SCAN": 1.5, "r²SCAN": 1.5}], "agreement": {"margin": 0.7, "all methods": {"on_each_member's_sign": {"agree": 3, "disagree": 0, "too_close_to_tell": 1}, "on_each_pair's_order": {"agree": 5, "disagree": 0, "too_close_to_tell": 1}}, "DD-r²SCAN against HSE06": {"on_each_member's_sign": {"agree": 3, "disagree": 0, "too_close_to_tell": 1}, "on_each_pair's_order": {"agree": 5, "disagree": 0, "too_close_to_tell": 1}, "mean_difference": -0.025, "mean_absolute_difference_as_percent_of_the_mean_size": 4.9, "mean_absolute_difference_in_changes_between_members_as_percent_of_their_mean_size": 7.1}, "r²SCAN against HSE06": {"on_each_member's_sign": {"agree": 3, "disagree": 0, "too_close_to_tell": 1}, "on_each_pair's_order": {"agree": 5, "disagree": 0, "too_close_to_tell": 1}, "mean_difference": -0.175, "mean_absolute_difference_as_percent_of_the_mean_size": 9.0, "mean_absolute_difference_in_changes_between_members_as_percent_of_their_mean_size": 13.2}}}]}